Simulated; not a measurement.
{"formula": "ScPt3Al2", "space_group": "P6_3/mmc", "property": "orbital make-up of the electronic states", "method": {"name": "r²SCAN, with Löwdin's projections of the states", "program": "our DFT code", "known_error": "In our tests on 61 crystals, our DFT code and VASP agreed within 0.05 eV on a centre and 1 point on a share nine times in ten, but another choice of orbitals often changes a share by 10 to 60% of itself, and typically moves a centre by 0.1 eV, or by 0.3 for an early metal's d and 0.7 for a metal's p."}, "notes": ["Our DFT code projects the states on free atoms' orbitals, made orthogonal by Löwdin's method, and our own script averages over energy, so counts and shares are approximate.", "A shell's centre is the mean energy of the middle 80% of its filled states, over all its element's atoms, and its marks are the means around their 10% and 90% points. Its count includes its share of the bonds, so a formally empty shell has one too.", "Energies are from the Fermi level, and states are counted down to −12 eV, or −17 for Sc 3d and Al 3p. A shell may have gaps between its marks, so its centre is a mean and needn't be a level. Weight in a distant band can pull a mark far out, and the centre too.", "Densities of states are of both spins, and are converged to about 5%, except beside narrow peaks and in dips. Those at the Fermi level are averaged over about 0.1 eV, so beside a steep edge they take in its tail.", "The rest of the states lies in shells that aren't named, such as most elements' outer s, or in no orbital, as between the atoms. Most metals' empty p shells aren't projected on, so their neighbours' counts and shares take in part of that weight.", "The d shell of Sc is wide enough to take in part of the neighbours' states, so its weight in the filled states and at the Fermi level can be too high.", "These states are calculated without spin–orbit coupling, which would split Pt 5d."], "structure": {"cell": {"a": 4.272, "c": 12.106}, "sites": [["Sc", "2b", 0, 0, 0.25], ["Pt", "2a", 0, 0, 0], ["Pt", "4f", "1/3", "2/3", 0.1316], ["Al", "4f", "1/3", "2/3", 0.5809]], "relaxed_in": "r²SCAN", "starting_structure": "a guess, made by putting other elements into another crystal's structure, and relaxing or resizing it with learned potentials"}, "values": {"filled_shells": {"Sc 3d": {"electrons_per_atom": 1.7, "centre_eV": -2.8, "lower_mark_eV": -6.0, "upper_mark_eV": -0.5}, "Pt 5d": {"electrons_per_atom": 9.0, "centre_eV": -4.13, "lower_mark_eV": -6.2, "upper_mark_eV": -2.2}, "Al 3p": {"electrons_per_atom": 2.3, "centre_eV": -4.29, "lower_mark_eV": -8.1, "upper_mark_eV": -0.8}}, "states_at_the_fermi_level_per_eV_per_atom": 0.24, "mean_states_per_eV_per_atom_in_ranges_from_the_fermi_level": {"−1.5 to 0 eV": 0.34, "−0.3 to 0 eV": 0.22, "0 to 0.3 eV": 0.28, "0 to 1.5 eV": 0.4}, "shares_at_the_fermi_level_percent": {"Sc 3d": 31, "Al 3p": 25, "Pt 5d": 23, "the rest": 20}, "states_at_the_fermi_level_per_eV_per_atom_of_its_element": {"Sc 3d": 0.44, "Pt 5d": 0.11, "Al 3p": 0.18}}, "ground_state": {"method": "r²SCAN", "program": "our DFT code", "energy_above_hull_meV_per_atom": 0, "magnetic_order": "none"}, "notes_on_the_results": {"notes": ["Within 1.5 eV of the Fermi level the density of states, per eV and atom and averaged over about 0.1 eV, is highest (0.56) at +1.05 eV. Within 1.5 eV of the Fermi level it is lowest (0.22) at −0.10 eV."]}, "run_times": {"this_property": ["Our DFT code, r²SCAN single point with density of states (12 atoms, 300 k-points, 1,944-point k-mesh for the density of states): 17 s on 16 vCPUs (AMD EPYC)."]}}